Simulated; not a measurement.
{"formula": "PtAuIn2", "space_group": "P-3m1", "property": "orbital make-up of the electronic states", "method": {"name": "r²SCAN, with Löwdin's projections of the states", "program": "our DFT code", "known_error": "In our tests on 61 crystals, our DFT code and VASP agreed within 0.05 eV on a centre and 1 point on a share nine times in ten, but another choice of orbitals often changes a share by 10 to 60% of itself, and typically moves a centre by 0.1 eV, or by 0.3 for an early metal's d and 0.7 for a metal's p."}, "notes": ["Our DFT code projects the states on free atoms' orbitals, made orthogonal by Löwdin's method, and our own script averages over energy, so counts and shares are approximate.", "A shell's centre is the mean energy of the middle 80% of its filled states, over all its element's atoms, and its marks are the means around their 10% and 90% points. Its count includes its share of the bonds, so a formally empty shell has one too.", "Energies are from the Fermi level, and states are counted down to −12 eV, or −17 for In 5s and In 5p. A shell may have gaps between its marks, so its centre is a mean and needn't be a level. Weight in a distant band can pull a mark far out, and the centre too.", "Densities of states are of both spins, and are converged to about 5%, except beside narrow peaks and in dips. Those at the Fermi level are averaged over about 0.1 eV, so beside a steep edge they take in its tail.", "The rest of the states lies in shells that aren't named, such as most elements' outer s, or in no orbital, as between the atoms. Most metals' empty p shells aren't projected on, so their neighbours' counts and shares take in part of that weight.", "These states are calculated without spin–orbit coupling, which would split Au 5d, In 5p and Pt 5d."], "structure": {"cell": {"a": 4.249, "c": 5.471}, "sites": [["Pt", "1a", 0, 0, 0], ["Au", "1b", 0, 0, 0.5], ["In", "2d", "1/3", "2/3", 0.2293]], "relaxed_in": "r²SCAN", "starting_structure": "a guess, made by putting other elements into another crystal's structure, and relaxing or resizing it with learned potentials"}, "values": {"filled_shells": {"Pt 5d": {"electrons_per_atom": 9.1, "centre_eV": -3.42, "lower_mark_eV": -5.6, "upper_mark_eV": -2.2}, "Au 5d": {"electrons_per_atom": 9.6, "centre_eV": -5.07, "lower_mark_eV": -6.3, "upper_mark_eV": -3.4}, "In 5s": {"electrons_per_atom": 1.3, "centre_eV": -5.51, "lower_mark_eV": -8.4, "upper_mark_eV": -1.2}, "In 5p": {"electrons_per_atom": 1.9, "centre_eV": -3.68, "lower_mark_eV": -7.5, "upper_mark_eV": -0.4}}, "states_at_the_fermi_level_per_eV_per_atom": 0.36, "mean_states_per_eV_per_atom_in_ranges_from_the_fermi_level": {"−1.5 to 0 eV": 0.33, "−0.3 to 0 eV": 0.37, "0 to 0.3 eV": 0.36, "0 to 1.5 eV": 0.37}, "shares_at_the_fermi_level_percent": {"In 5p": 62, "Pt 5d": 13, "In 5s": 12, "Au 5d": 4, "the rest": 9}, "states_at_the_fermi_level_per_eV_per_atom_of_its_element": {"Pt 5d": 0.18, "Au 5d": 0.062, "In 5s": 0.085, "In 5p": 0.45}}, "ground_state": {"method": "r²SCAN", "program": "our DFT code", "energy_above_hull_meV_per_atom": 0, "magnetic_order": "none"}, "notes_on_the_results": {"notes": ["Within 1.5 eV of the Fermi level the density of states, per eV and atom and averaged over about 0.1 eV, is highest (0.44) at +0.75 eV. Within 1.5 eV of the Fermi level it is lowest (0.28) at the upper end of that range."]}, "run_times": {"this_property": ["Our DFT code, r²SCAN single point with density of states (4 atoms, 700 k-points, 3,888-point k-mesh for the density of states): 33 s on 4 vCPUs (AMD EPYC)."]}}